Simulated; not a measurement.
{"material": "P6₃/mmc Dy(10-10) on Pm-3m TlCl(100)", "family": "metals on semiconductors and insulators", "design": {"substrate": "TlCl", "film": "Dy", "fit": 1}, "method": "One abrupt interface between two stoichiometric slabs in vacuum, at 0 K, with the film strained to the substrate. Indices are on the axes of each space group's standard setting. Each crystal was relaxed beforehand in r²SCAN+rVV10 in VASP. The learned potential PET-MAD ranked its faces and endings, and with D3 chose the arrangement, and but for magnetic metals and some other magnets set the film's thinning and inner displacements and each slab's far face, which DFT holds as they are. r²SCAN+rVV10 in our DFT code (PAW, 480 eV, dipole correction) relaxed up to 6 Å on each side of the interface, and the same atoms of each slab alone, for up to three pairs of endings. The values are those of the pair with the highest work of separation less the cost of its two cuts, which is the potential's. Band edges are those of the unstrained bulk crystals in HSE06, plus any spin–orbit shift, lined up by the atoms' potentials in each slab's middle, and followed to the interface along any field there. The spin–orbit shifts of TlCl are HSE06's own, on that build. They're how far the whole zone's edges move, against the mean potential, when the coupling is turned on.", "check_against_measurements": {"summary": "The barriers were compared with published measurements on 249 pairs, whatever face was measured and with a pair's two barriers related by its measured gap, and were 0.45 eV off for electrons and 0.53 for holes (root mean square), with the largest misses on wide gaps. Their differences between two substrates under one metal beat predicting none, though for electrons only narrowly without the gaps of over 5 eV, but those between two metals on one substrate didn't: they were 0.44 eV off against 0.38, though 70% of those measured at 0.2 eV or more had the right sign. The works were compared with those of 62 pairs, mostly from liquid drops on ceramics or glass and then raised by 28% (the median by which the solid metals' calculated surface energies exceed their liquids' measured surface tensions), and were 0.76 J/m² too high on average, most of all on nitrides, SiC and diamond, and their differences were worse than predicting none (1.04 against 0.54 J/m²). The dipole is unchecked. Where two metals' barriers were calculated to differ by 0.65 eV or more, the measured difference was typically a third of that, so a ranking of metals is the calculation's, and may not hold in real contacts. The 25 electron barriers that were calculated at 0.6 eV or less, with 1.5 eV or more for holes, were 0.5 eV too low on average. About a fifth of the library was added after this comparison: most of its magnets, ordered alloys and semimetals, every crystal of over 24 atoms, and those with Pr, Nd or a noble gas. Eleven electron barriers with those metals, seven of them Cr's, were then 0.77 eV off, or 0.43 without Cr on BN, which was 2.2 eV too low. Three more were stopped unfinished.", "properties": {"electron barrier": {"bar": "missed, with an error in a change of substrate of 0.63 eV, against a bar of 0.40 and 1.31 for predicting no change", "least_change_taken_as_resolved": "0.65 eV"}, "hole barrier": {"bar": "missed, with an error in a change of substrate of 0.80 eV, against a bar of 0.40 and 1.71 for predicting no change", "least_change_taken_as_resolved": "0.8 eV"}}, "failed": {"a barrier's change between two metals on one substrate": "an error of 0.44 eV, against a bar of 0.40 and 0.38 for predicting no change", "work of separation": "an error in a change of 1.04 J/m², against a bar of 0.45 and 0.54 for predicting no change"}}, "known_limit": "Against measurements of liquid metals on crystals with a gap, this method's works of separation did worse than predicting no change. They are those of ideal, clean faces, and can be many times the measured ones, above all on diamond, SiC and nitrides. Where our DFT code holds a lanthanide's 4f shell in the core, it uses pslibrary's PAW files with an added f projector. That projector was set by agreement with VASP, so a repeat in VASP isn't wholly independent.", "warnings": ["The 4f electrons of Dy are held in the core, as for a trivalent atom, by pslibrary's PAW files with an added f projector that was set by agreement with VASP.", "Nothing tests how far the two crystals would react in time, or whether this interface could be grown. Other faces, endings or oxygen contents can give very different values."], "caution": "Some of these results are doubtful; see the notes after them.", "substrate": {"formula": "TlCl", "space_group": "Pm-3m", "lattice_lengths_A": [3.796, 3.796, 3.796], "face": "(100)", "cells_in_the_ending": 2, "outer_planes_before_relaxing": "Tl, Cl₂ at 1.9 Å", "on_the_relaxed_bare_face": "each element's outermost atom lies at a depth of 0.0 Å for Tl and 1.5 Å for Cl", "hse06_gap_eV": 2.22, "r2scan_rvv10_gap_without_spin_orbit_coupling_eV": 2.37, "spin_orbit_coupling_included": true, "bare_ionisation_energy_eV": 5.14, "bare_electron_affinity_eV": 2.92}, "film": {"formula": "Dy", "space_group": "P6_3/mmc", "lattice_lengths_A": [3.62, 3.62, 5.563], "face": "(10-10)", "cells_in_the_ending": 1, "outer_planes_before_relaxing": "Dy, Dy at 1.0 Å", "note": "The lattice lengths are the unstrained crystal's, and the bare levels the strained film's.", "bare_work_function_eV": 3.46}, "fit": "3 cells of Dy(10-10) on 4 of TlCl(100), with [0001] along [011], in 57.6 Å² and 64 atoms; the film is strained by −1.1% and −3.5% in the plane and +1.4% along its normal", "values": {"electron_barrier_eV": null, "hole_barrier_eV": null, "work_of_separation_J_per_m2": 1.61, "shortest_distance_across_A": 2.64, "interface_dipole_eV": null}, "standard_errors": {"electron_barrier_eV": null, "hole_barrier_eV": null, "interface_dipole_eV": null}, "definitions": {"electron_barrier_eV": "The substrate's conduction edge less the Fermi level.", "hole_barrier_eV": "The Fermi level less the substrate's valence edge.", "work_of_separation_J_per_m2": "The energy to part the interface into two relaxed slabs, with the film still strained.", "shortest_distance_across_A": "The shortest distance between an atom of the substrate and one of the film.", "interface_dipole_eV": "How far joining raises the film's levels against the substrate's, from where a common vacuum level puts them.", "standard_errors": "Rough allowances for tied endings, a field in a slab, charge in r²SCAN's bands or a semimetal's gap on the k-mesh. They aren't statistical, and leave out the method's own error."}, "search": ["the learned potential PET-MAD, with D3's dispersion, relaxed 32 placings, and has a work of separation of 1.66 J/m² for this one", "TlCl(100) is made neutral by a partly filled outer plane, and ends, before relaxing and in 2 cells of its face, in Tl, Cl₂ at 1.9 Å", "Dy ends, before relaxing and in one cell of its face, in Dy, Dy at 1.0 Å", "the potential has no spin, and was given Y in place of Dy"], "other_endings": [], "bonding": "shortest distance across 2.64 Å (Dy–Cl, the film's atom first); contacts within 1.17 times their covalent radii and 0.7 Å of both atoms' shortest: Dy–Cl 10.4 per nm² at 2.64–2.79 Å, Dy–Tl 6.9 per nm² at 2.92–3.33 Å", "structure": {"cell_A": [[3.796, 3.796, 0.0], [-7.592, 7.592, 0.0], [0.0, 0.0, 44.8]], "symbols": "Tl Cl Cl Tl Tl Cl Cl Tl Tl Cl Cl Tl Tl Cl Cl Tl Tl Cl Cl Tl Tl Cl Cl Tl Tl Cl Cl Tl Tl Cl Cl Tl Tl Cl Cl Tl Tl Cl Cl Tl Dy Dy Dy Dy Dy Dy Dy Dy Dy Dy Dy Dy Dy Dy Dy Dy Dy Dy Dy Dy Dy Dy Dy Dy", "substrate_atoms": 40, "positions_from_the_learned_potential_A": [[-7.59, 7.59, 6.99], [-1.9, 5.69, 8.48], [-1.89, 1.91, 8.48], [3.79, 3.8, 10.7], [0.0, 3.8, 10.17], [-1.9, 5.69, 12.38], [1.9, 5.69, 12.38], [0.0, 0.0, 14.27], [-0.0, 3.8, 14.27], [-1.9, 5.69, 16.17], [1.9, 5.69, 16.17], [0.0, 0.0, 18.07], [-0.0, 3.8, 18.07], [-1.88, 5.73, 19.92], [1.83, 5.64, 20.09], [0.08, 0.1, 21.83], [-0.13, 3.88, 21.68], [-1.35, 6.23, 23.73], [1.74, 4.18, 24.05], [-2.0, 3.26, 25.57], [-3.79, 3.79, 6.99], [-5.7, 9.49, 8.48], [-5.69, 5.7, 8.48], [-0.0, 7.59, 10.7], [-3.8, 7.6, 10.17], [-5.69, 9.49, 12.38], [-5.69, 5.69, 12.38], [-3.8, 3.8, 14.27], [-3.8, 7.59, 14.27], [-5.69, 9.49, 16.17], [-5.69, 5.69, 16.17], [-3.8, 3.8, 18.07], [-3.8, 7.59, 18.07], [1.98, 1.98, 20.12], [-1.95, 9.43, 20.09], [-3.37, 4.28, 22.55], [-3.72, 7.5, 21.68], [1.19, 1.19, 25.63], [-3.43, 9.33, 24.07], [-4.34, 5.6, 25.55], [-3.25, 4.39, 37.81], [-2.62, 7.55, 36.64], [-4.52, 5.65, 34.67], [-1.35, 6.29, 33.55], [-3.25, 4.38, 31.52], [-0.1, 5.03, 30.28], [-4.46, 5.61, 28.44], [-1.27, 6.32, 26.43], [-5.78, 6.92, 37.81], [2.44, 2.49, 36.64], [0.54, 0.59, 34.67], [-3.88, 8.82, 33.55], [-5.8, 6.93, 31.42], [-2.61, 7.54, 30.28], [0.56, 0.57, 28.15], [-3.8, 8.72, 26.59], [-0.72, 1.86, 37.81], [-0.09, 5.02, 36.64], [-1.99, 3.12, 34.67], [1.18, 3.76, 33.55], [-0.7, 1.83, 31.43], [2.43, 2.47, 30.08], [-1.99, 3.13, 28.45], [1.13, 3.8, 26.57]], "relaxed_positions_A": [[-7.59, 7.59, 6.99], [-1.9, 5.69, 8.48], [-1.89, 1.91, 8.48], [3.79, 3.8, 10.7], [0.0, 3.8, 10.17], [-1.9, 5.69, 12.38], [1.9, 5.69, 12.38], [0.0, 0.0, 14.27], [0.0, 3.8, 14.27], [-1.9, 5.69, 16.17], [1.9, 5.69, 16.17], [0.0, 0.0, 18.07], [0.0, 3.8, 18.07], [-1.85, 5.74, 19.91], [1.9, 5.65, 19.99], [0.09, 0.1, 21.8], [-0.18, 3.91, 21.73], [-1.39, 6.22, 23.92], [1.76, 4.21, 24.05], [-1.93, 3.11, 25.38], [-3.79, 3.79, 6.99], [-5.7, 9.49, 8.48], [-5.69, 5.7, 8.48], [-0.0, 7.59, 10.7], [-3.8, 7.6, 10.17], [-5.69, 9.49, 12.38], [-5.69, 5.69, 12.38], [-3.8, 3.8, 14.27], [-3.8, 7.59, 14.27], [-5.69, 9.49, 16.17], [-5.69, 5.69, 16.17], [-3.8, 3.8, 18.07], [-3.8, 7.59, 18.07], [1.99, 1.99, 20.1], [-1.95, 9.49, 19.99], [-3.37, 4.24, 22.71], [-3.69, 7.43, 21.73], [1.2, 1.22, 25.43], [-3.4, 9.37, 24.05], [-4.5, 5.68, 25.37], [-3.26, 4.35, 37.51], [-2.63, 7.52, 36.34], [-4.52, 5.62, 34.37], [-1.36, 6.25, 33.25], [-3.25, 4.36, 31.25], [-0.1, 5.01, 30.04], [-4.49, 5.61, 28.29], [-1.31, 6.3, 26.59], [-5.79, 6.88, 37.51], [2.43, 2.46, 36.34], [0.54, 0.56, 34.37], [-3.89, 8.78, 33.25], [-5.81, 6.91, 31.15], [-2.6, 7.51, 30.04], [0.51, 0.53, 27.92], [-3.85, 8.72, 26.57], [-0.72, 1.82, 37.51], [-0.1, 4.99, 36.34], [-1.99, 3.09, 34.37], [1.17, 3.72, 33.25], [-0.71, 1.8, 31.15], [2.42, 2.44, 29.86], [-2.0, 3.12, 28.3], [1.11, 3.77, 26.57]], "largest_force_eV_per_A": 0.04}, "notes_on_the_results": {"warnings": ["TlCl's bare levels, and so the dipole, are those of its partly filled plane, and may be far from a real surface's. So may the line-up, where the crystals hardly bond.", "The joined cell has rearranged, moving an atom of Tl in TlCl by 2.1 Å, and another search could end elsewhere.", "The crystals have begun to react or mix, and the values include that. These atoms have lost at least half of their shortest bonds to their own crystal, and are bonded to the other: 1 Cl of TlCl (from Tl to Dy).", "The comparison with measurements had no search of the whole zone, and took every spin–orbit shift from r²SCAN, so it doesn't test how the edges of TlCl are found here."], "why_null": "Values of electron_barrier_eV, hole_barrier_eV and interface_dipole_eV that aren't known to be sound are left out."}, "run_times": ["structure search with the learned potential PET-MAD and D3 (64 atoms): 138 s on 16 vCPUs (AMD EPYC).", "r²SCAN+rVV10 potentials and edges of a bulk crystal in our DFT code (2 atoms): 4 s on 16 vCPUs (AMD EPYC).", "HSE06 band edges of a bulk crystal in our DFT code (2 atoms): 4 s on 16 vCPUs (AMD EPYC).", "r²SCAN+rVV10 relaxation of a slab in our DFT code, 3 runs (24 to 64 atoms): 32 to 203 s each on 16 vCPUs (AMD EPYC).", "r²SCAN+rVV10 single point of a slab in our DFT code, 3 runs (24 to 64 atoms): 22 to 134 s each on 16 vCPUs (AMD EPYC).", "HSE06 band edges of TlCl, at listed points and over the zone, in our DFT code (2 atoms): 6 s on 16 vCPUs (AMD EPYC).", "HSE06 band edges of TlCl over the zone, without and with spin–orbit coupling, each started from r²SCAN, in our DFT code (2 atoms): 19 s on 16 vCPUs (Intel Xeon)."]}